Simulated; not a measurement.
{"formula": "YMn6In6", "space_group": "Imm2", "property": "magnetic ground state among collinear orders", "method": {"name": "r²SCAN", "program": "dft", "known_error": "On metals of V to Ni other than oxides and halides in our tests, it told rightly whether a magnet has a net moment or is an antiferromagnet in 82 of 96, made strong magnets' net moments 14% too large on average, and gave moments to 13 of 22 that have no magnetic order. Its competing phases and elements may have used any of our builds. Put on one zero, their energies agreed within 0.13 meV per atom in nine of ten, but about one magnetic run in fifty ended in another state."}, "notes": ["The moments are spins alone, and a site's is that within a sphere whose radius is about 0.4 of its atom's shortest bond.", "A label such as Mn1 counts that element's sites, in the structure's order.", "Plain r²SCAN's moments in the antiferromagnetic metals that we tested were about right where the measured ones are large, but 1 to 2 μB too high where those are about 2 μB or less. Plain r²SCAN also gives moments, small or large, to many metals that have no magnetic order.", "r²SCAN's large moments on Mn made several metals' volumes over 5% too large in our tests."], "caution": "Some of these results are doubtful; see the notes after them.", "structure": {"cell": {"a": 9.403, "b": 9.652, "c": 5.614}, "sites": [["Y", "2a", 0, 0, 0], ["Mn", "4c", 0.2434, 0, 0.4925], ["Mn", "8e", 0.2491, 0.2539, 0.7575], ["In", "4c", 0.3389, 0, 0.9835], ["In", "4d", 0, 0.1708, 0.5056], ["In", "4d", 0, 0.343, 0.0146]], "relaxed_in": "r²SCAN", "starting_structure": "a guess, made by putting other elements into a known structure and scaling its cell"}, "values": {"magnetic_order": "antiferromagnetic", "kind_of_order_is_decided_in_this_method": true, "net_moment_μB_per_formula_unit": 0.0, "site_moments_μB": {"Y": [0.07, -0.07], "Mn1": [3.72, -3.72], "Mn2": [3.84, -3.84], "In1": [0.04, -0.04], "In3": [0.04, -0.04]}, "list_of_orders": [{"order": "spins opposed in none of the Mn1–Mn2 pairs at 2.80 Å, none of the Mn2–Mn2 pairs at 2.82 Å, all of the Mn1–Mn1 pairs at 4.44 Å and all of the Mn2–Mn2 pairs at 4.74 Å", "energy_meV_per_magnetic_atom": -15.7}, {"order": "parallel spins", "energy_meV_per_magnetic_atom": 0}, {"order": "the ground state's order (spins opposed in half of the Mn1–Mn2 pairs at 2.80 Å, all of the Mn2–Mn2 pairs at 2.82 Å, none of the Mn1–Mn1 pairs at 4.44 Å and none of the Mn2–Mn2 pairs at 4.74 Å)", "energy_meV_per_magnetic_atom": 0.8}, {"order": "spins opposed in all of the Mn1–Mn2 pairs at 2.80 Å, none of the Mn2–Mn2 pairs at 2.82 Å, none of the Mn1–Mn1 pairs at 4.44 Å and none of the Mn2–Mn2 pairs at 4.74 Å", "energy_meV_per_magnetic_atom": 32}]}, "ground_state": {"method": "r²SCAN", "program": "dft", "energy_above_hull_meV_per_atom": 13}, "notes_on_the_results": {"notes": ["By their coarse meshes of k-points, the list's energies can be several meV off.", "The crystal's relaxation began in space group Immm with 13 atoms in the primitive cell, and didn't keep that symmetry.", "Spins are opposed in all of the Mn1–Mn2 pairs at 2.72 Å and in all of the Mn2–Mn2 pairs at 2.81 Å. The spins form (001) layers 1.3 to 1.5 Å apart, two up and two down.", "This is the lowest state found from 17 collinear starts. The list's distances and energies, per Mn, are from rougher runs with fewer k-points, on the structure relaxed from parallel spins. With the two compared states relaxed and with the full k-points, this state lies 24 meV per Mn below parallel spins. The order that is lowest in the list ends 5.4 meV per Mn above this one. The list leaves out further states, from +3.2 up.", "By our own fit to the orders' energies, the couplings compete. So a non-collinear order, which this search leaves out, may be lower.", "This order ends lower than in the list, after a relaxation that shifts atoms by up to 0.12 Å."]}}